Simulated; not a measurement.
{"formula": "LaMoO4F", "space_group": "P2_1/c", "property": "Bader charges", "method": {"name": "r²SCAN, with Bader's analysis of the density", "program": "our DFT code", "known_error": "In our tests on over 100 crystals, our DFT code's and VASP's mean charges of an element differed by 0.01 e in the median, and by about 0.3 e at most, in perchlorates, where our DFT code's match a calculation with all the electrons."}, "notes": ["Sites are numbered by element in the order of the structure's list, and are given only where an element's atoms differ by 0.05 e or more.", "A Bader charge is not an oxidation state: in a salt it's usually smaller, and in an alloy it also counts how the atoms share the space.", "Our own script averages the atoms' charges, and gives any maximum of the density on a bond between two like atoms of a non-metal or metalloid to those atoms.", "The remaining notes are on the crystal's structure and ground state.", "In a wide-gap oxide of Ti, V, Nb, Ta, Mo or W, the gap in r²SCAN is typically 0 to 15% below the measured edge of absorption, by our tests."], "structure": {"cell": {"a": 5.408, "b": 12.803, "c": 6.997, "beta": 112.05}, "sites": [["La", "4e", 0.137, 0.0567, 0.2985], ["Mo", "4e", 0.4235, 0.141, 0.8697], ["O", "4e", 0.2014, 0.0677, 0.9571], ["O", "4e", 0.2762, 0.6525, 0.4218], ["O", "4e", 0.3085, 0.2325, 0.29], ["O", "4e", 0.4874, 0.0692, 0.6716], ["F", "4e", 0.0549, 0.598, 0.9619]], "relaxed_in": "r²SCAN", "starting_structure": "a guess, made by putting other elements into another crystal's structure, and relaxing or resizing it with learned potentials"}, "values": {"mean_charges_e": {"La": 2.33, "Mo": 2.76, "O": -1.07, "F": -0.79}, "charges_of_unlike_sites_e": {"O1": -1.14, "O2": -0.99, "O3": -1.03, "O4": -1.13}, "mean_basin_volumes_Å3": {"La": 18.0, "Mo": 10.6, "O": 16.7, "F": 15.6}}, "ground_state": {"method": "r²SCAN", "program": "our DFT code", "energy_above_hull_meV_per_atom": 9, "magnetic_order": "none"}, "run_times": {"this_property": ["Our DFT code, r²SCAN single point with Bader charges (28 atoms, 96 k-points): 27 s on 16 vCPUs (AMD EPYC)."]}}